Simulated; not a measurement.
{"formula": "CdSb2", "space_group": "Pna2_1", "property": "Raman spectrum", "method": {"name": "harmonic modes at Γ, from force constants by displacements in r²SCAN+rVV10, and Born charges and Raman tensors by perturbation theory in r²SCAN, with Placzek's formula for a powder's areas at 532 nm and 300 K, off resonance", "program": "The DFT code, with our own scripts for the modes, their symmetries and their areas", "known_error": "In our tests on 40 insulators, half of 110 measured Raman lines were met within 1.4%, and nine in ten within 7%; the line of largest area was the one that is measured strongest in 8 of 10 crystals (whose spectra we took from memory), and no efficiency was set against a measured one."}, "notes": ["Strongest means of largest area. Widths aren't calculated, and a narrow line may stand taller.", "Only a few kinds of bond are examined in naming a mode's motion, so it may also stretch others.", "Polar modes are given at their transverse frequencies, with only the Raman area that is scattered within about 15 cm⁻¹ of those. Their longitudinal and oblique waves scatter at other frequencies, and are left out of the lines, the total and the shares.", "Stability away from Γ wasn't calculated.", "The values leave out spin–orbit coupling.", "The remaining notes are on the crystal's structure and ground state.", "Without spin–orbit coupling, a narrow gap in r²SCAN+rVV10 of a compound of Sb, Te, Hg or Tl can be too wide as well as too narrow."], "caution": "Some of these results are doubtful; see the notes after them.", "values": {"lines_allowed_by_symmetry": 33, "strongest_line_cm-1": 163, "strongest_line_percent_of_area": 29, "strongest_line_efficiency_1e-9_per_cm_per_sr": 5300, "total_efficiency_1e-9_per_cm_per_sr": 18000, "lines": [{"frequency_cm-1": 30, "symmetry": "A2", "area_percent_of_strongest": null, "kinetic_energy_and_motion": "Sb 82%, Cd 18%"}, {"frequency_cm-1": 32, "symmetry": "B1", "area_percent_of_strongest": null, "kinetic_energy_and_motion": "Sb 70%, Cd 30%"}, {"frequency_cm-1": 37, "symmetry": "A2", "area_percent_of_strongest": null, "kinetic_energy_and_motion": "Sb 54%, Cd 46%"}, {"frequency_cm-1": 43, "symmetry": "A1", "area_percent_of_strongest": null, "kinetic_energy_and_motion": "Cd 60%, Sb 40%"}, {"frequency_cm-1": 46, "symmetry": "B2", "area_percent_of_strongest": null, "kinetic_energy_and_motion": "Sb 54%, Cd 46%"}, {"frequency_cm-1": 47, "symmetry": "B1", "area_percent_of_strongest": null, "kinetic_energy_and_motion": "Sb 52%, Cd 48%"}, {"frequency_cm-1": 47, "symmetry": "B2", "area_percent_of_strongest": null, "kinetic_energy_and_motion": "Cd 55%, Sb 45%"}, {"frequency_cm-1": 50, "symmetry": "A2", "area_percent_of_strongest": null, "kinetic_energy_and_motion": "Cd 51%, Sb 49%"}, {"frequency_cm-1": 52, "symmetry": "A1", "area_percent_of_strongest": 2, "kinetic_energy_and_motion": "Sb 53%, Cd 47%"}, {"frequency_cm-1": 54, "symmetry": "A1", "area_percent_of_strongest": 9, "kinetic_energy_and_motion": "Sb 69%, Cd 31%"}, {"frequency_cm-1": 83, "symmetry": "B2", "area_percent_of_strongest": "<1", "kinetic_energy_and_motion": "Sb 83%, Cd 17%"}, {"frequency_cm-1": 99, "symmetry": "A2", "area_percent_of_strongest": 2, "kinetic_energy_and_motion": "Cd 57%, Sb 43%"}, {"frequency_cm-1": 112, "symmetry": "B1", "area_percent_of_strongest": 1, "kinetic_energy_and_motion": "Cd 68%, Sb 32%; stretches Cd–Sb"}, {"frequency_cm-1": 116, "symmetry": "B2", "area_percent_of_strongest": 9, "kinetic_energy_and_motion": "Cd 70%, Sb 30%; stretches Cd–Sb"}, {"frequency_cm-1": 130, "symmetry": "B1", "area_percent_of_strongest": 9, "kinetic_energy_and_motion": "Cd 75%, Sb 25%; stretches Cd–Sb"}, {"frequency_cm-1": 133, "symmetry": "A1", "area_percent_of_strongest": 70, "kinetic_energy_and_motion": "Sb 52%, Cd 48%; stretches Cd–Sb"}, {"frequency_cm-1": 136, "symmetry": "A2", "area_percent_of_strongest": 4, "kinetic_energy_and_motion": "Sb 61%, Cd 39%; stretches Cd–Sb"}, {"frequency_cm-1": 138, "symmetry": "B1", "area_percent_of_strongest": "<1", "kinetic_energy_and_motion": "Sb 100%; stretches Cd–Sb"}, {"frequency_cm-1": 145, "symmetry": "A2", "area_percent_of_strongest": "<1", "kinetic_energy_and_motion": "Sb 67%, Cd 33%; stretches Cd–Sb"}, {"frequency_cm-1": 148, "symmetry": "A1", "area_percent_of_strongest": 13, "kinetic_energy_and_motion": "Sb 61%, Cd 39%; stretches Cd–Sb"}, {"frequency_cm-1": 149, "symmetry": "A2", "area_percent_of_strongest": 5, "kinetic_energy_and_motion": "Sb 63%, Cd 37%; stretches Cd–Sb"}, {"frequency_cm-1": 154, "symmetry": "B2", "area_percent_of_strongest": 11, "kinetic_energy_and_motion": "Sb 66%, Cd 34%; stretches Cd–Sb"}, {"frequency_cm-1": 158, "symmetry": "B1", "area_percent_of_strongest": "<1", "kinetic_energy_and_motion": "Sb 65%, Cd 35%; stretches Cd–Sb"}, {"frequency_cm-1": 163, "symmetry": "A1", "area_percent_of_strongest": 100, "kinetic_energy_and_motion": "Sb 93%; stretches Sb–Sb and Cd–Sb"}, {"frequency_cm-1": 167, "symmetry": "B2", "area_percent_of_strongest": 1, "kinetic_energy_and_motion": "Sb 82%, Cd 18%; stretches Cd–Sb and Sb–Sb"}, {"frequency_cm-1": 172, "symmetry": "A2", "area_percent_of_strongest": "<1", "kinetic_energy_and_motion": "Sb 84%, Cd 16%; stretches Sb–Sb and Cd–Sb"}, {"frequency_cm-1": 176, "symmetry": "A1", "area_percent_of_strongest": 30, "kinetic_energy_and_motion": "Sb 64%, Cd 36%; stretches Cd–Sb"}, {"frequency_cm-1": 177, "symmetry": "B1", "area_percent_of_strongest": 9, "kinetic_energy_and_motion": "Sb 93%; stretches Sb–Sb"}, {"frequency_cm-1": 179, "symmetry": "A1", "area_percent_of_strongest": 38, "kinetic_energy_and_motion": "Sb 99%; stretches Sb–Sb"}, {"frequency_cm-1": 181, "symmetry": "A2", "area_percent_of_strongest": 2, "kinetic_energy_and_motion": "Sb 96%; stretches Sb–Sb"}, {"frequency_cm-1": 182, "symmetry": "B2", "area_percent_of_strongest": 1, "kinetic_energy_and_motion": "Sb 93%; stretches Sb–Sb"}, {"frequency_cm-1": 184, "symmetry": "B1", "area_percent_of_strongest": 2, "kinetic_energy_and_motion": "Sb 95%; stretches Sb–Sb"}, {"frequency_cm-1": 185, "symmetry": "B2", "area_percent_of_strongest": 22, "kinetic_energy_and_motion": "Sb 79%, Cd 21%; stretches Cd–Sb"}], "optical_modes_by_where_symmetry_allows_them": {"Raman": "9A2", "Raman and infrared": "8A1 + 8B1 + 8B2"}, "mean_electronic_permittivity": 12.05}, "structure": {"cell": {"a": 11.131, "b": 6.187, "c": 6.156}, "sites": [["Cd", "4a", 0.1482, 0.1068, 0], ["Sb", "4a", 0.0036, 0.7591, 0.1597], ["Sb", "4a", 0.142, 0.423, 0.3297]], "relaxed_in": "r²SCAN+rVV10", "starting_structure": "a guess, made by putting other elements into another crystal's structure, and relaxing or resizing it with learned potentials"}, "ground_state": {"method": "r²SCAN+rVV10", "program": "dft", "energy_above_hull_meV_per_atom": 38, "magnetic_order": "none"}, "notes_on_the_results": {"notes": ["Its lines under 50 cm⁻¹ aren't counted among the strongest, in the shares or in the efficiencies. They lie close to the laser's own line, and their areas go nearly as the inverse square of an unsure frequency. As calculated, and in percent of the strongest line above 50 cm⁻¹, those areas are 2 at 30, 21 at 32, under 1 at 37, 12 at 43, 35 at 46, 4 at 47, 4 at 47 and 5 at 50 cm⁻¹.", "The line at 133 cm⁻¹ is 70% as strong as the strongest, so the calculation's error could make them change places.", "In the vibration at 163 cm⁻¹, with the largest move of an atom taken as 0.1 Å, the first-order changes of length include +0.05 to +0.14 Å for Sb–Sb (2.79 to 2.83 Å long, and changing most at 2.83) and −0.07 to +0.03 Å for Cd–Sb (2.80 to 2.86 Å long, and changing most at 2.86).", "For the three strongest lines above 50 cm⁻¹, the sites with at least 15% of the kinetic energy are: Sb1 (59%) and Sb2 (34%) in the A1 line at 163 cm⁻¹; Cd (48%) and Sb2 (39%) in the A1 line at 133 cm⁻¹; Sb1 (52%) and Sb2 (47%) in the A1 line at 179 cm⁻¹. An element's sites are numbered in the structure's order.", "With a least direct gap of only 0.93 eV in r²SCAN+rVV10, the Raman strengths are rough, and in our test a gap of 1.2 eV gave ZnO the wrong strongest line. They grow fast as a gap narrows, so any error in the gap shows in them, and a laser of 2.33 eV that is near the real gap, or above it, gives other strengths, by resonance.", "The remaining notes are on the crystal's structure and ground state.", "Another structure of this formula, one built by analogy with a form of CdAs₂, in space group I4_122, lies 18 meV per atom below the crystal."]}, "run_times": {"this_property": ["r²SCAN+rVV10 finite-difference Γ-point phonons with their ground state (12 atoms, 75 k-points): 2.1 min on 16 vCPUs (AMD EPYC).", "r²SCAN DFPT permittivity and Born charges with their ground state (12 atoms, 75 k-points, 405-point k-mesh for the density and further k-points of its own for the field's response): 3.1 min on 16 vCPUs (AMD EPYC).", "r²SCAN DFPT Raman tensors and χ⁽²⁾ with their ground state (12 atoms, 32 k-points, 600-point k-mesh for the density and further k-points of its own for the field's response): 55 min on 16 vCPUs (Intel Xeon).", "Together these used 16 vCPU-hours."]}}